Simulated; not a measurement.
{"reaction": "Pt(CH3)(OH)(CO)2 + H2O → Pt(OH)2(CO)2 + CH4", "what": "Protolysis in the gas: the OH of H2O takes the place of CH3 on Pt, and that leaves with its H.", "about": "One reaction of two uncharged molecules in the gas. The first is a precursor for atomic layer or chemical vapour deposition, a fragment of one or the product of its earlier exchanges, and the other a co-reactant, etchant, by-product or radical that it may meet. Such reactions run where doses overlap, and are only analogues of those on a surface. The reaction was listed by rule, so the same pair may react faster in another way, and its molecules may never have been made. Each is taken as a monomer, though some, such as BH3 and many of Al's, dimerise. Formulas show which atoms are joined, and no multiple bonds.", "method": {"program": "PySCF 2.15.1, in Gaussian basis sets with density fitting. Elements beyond Kr have scalar-relativistic core potentials, and lighter ones no relativity.", "search": "The learned potential OrbMol-v2 searched each molecule's shapes, conformers and spins. It sought the path from random guesses with the bonds half made, and by drawing the free molecules together, and followed each saddle down on both sides. Isomers of one complex are taken to interconvert freely.", "structures": "The lowest few forms of each molecule and the lowest path's saddles were relaxed in ωB97X-D3(BJ), in def2-TZVP with def2-SVP on C and H. So were that path's intermediates, and the reactants' complex and the deepest one where the potential binds them by over 34 kJ/mol, in one whole spin. That functional also gave the harmonic vibrations (by finite differences), the dipoles, the Mayer bond orders and the Hirshfeld charges, whose free atoms are spherical, spin-restricted Hartree–Fock ones.", "energies": "Single points on those structures in def2-TZVPD, with no counterpoise correction. ωB97M-V is the main method, and each molecule has the spin that is lowest in it. Open shells are unrestricted, and so is a singlet saddle, pair's complex or molecule with a partly filled d shell, where ωB97X-D3(BJ) finds that lower. Those states were tested for stability only in that functional, from which the others start. The d⁰ molecules of Cr, Ru and Os were tested too, unless a doubt says otherwise, but are taken as open shells only where all four functionals prefer that by 8 kJ/mol or more, since exact exchange favours it. Other singlet molecules are restricted and untested. r²SCAN has no exact exchange, and usually puts barriers too low. Spin–orbit coupling is left out, but for the levels of free O, OH and halogen atoms, which are from separate first-order PBE0 runs in our DFT code.", "CCSD(T)": "On restricted Hartree–Fock orbitals with a frozen core, in def2-TZVPP, plus MP2's change on going to def2-QZVPP. It isn't extrapolated to a complete basis. Transition metals' outer s and p shells, and the d shells of Ga to Br and In to I, are correlated in these valence bases with no counterpoise correction, which overbinds their saddles and complexes (by up to 26 kJ/mol, or 39%, in a few tests in MP2).", "thermal_terms": "Ideal gases at 1 bar, of rigid rotors with unscaled harmonic vibrations, each in one conformer. The entropy of modes under about 100 cm⁻¹ is damped by Grimme's formula. All the methods share these terms.", "rates": "Transition-state theory from the free reactants over each saddle, with Eckart's tunnelling. That is in series with their meeting, as hard spheres 5 Å across, and with the products' parting, by detailed balance with such a meeting (or for a single product, with its falling apart at kT/h). They're forward rates, in the limit of high pressure, with any complex in a steady state. An error of 10 kJ/mol changes one eightfold at 300 °C. The shared entropies' error can be tenfold too, and isn't in the spread."}, "known_errors": ["Against measurements on small molecules, ωB97M-V missed three of our five marks. Its reaction enthalpies are off by 7 kJ/mol on average (8%) in 27 cases with no transition metal, which passed, and by 20 (24%) in 14 with one, which missed. Its 16 rates of abstraction are off threefold on average, which passed. Its 12 other rates are off twentyfold, and their changes between like cases by 106%, which missed. The worst are its only two of transition metals: Ti(NMe2)4 with NH3 is ten million times too slow, for no known reason, and Fe(CO)4 with H2, which changes spin, 20,000 times too fast. Its 20 activation energies are off by 7 kJ/mol (42%), which missed. In that order CCSD(T), which lacks that Ti case, is off by 6%, 16%, elevenfold, eightfold and 21%. Four more cases have no calculated rate. Nearly all the rates are of silanes and germanes, and none is of Mo, W, Ru, Rh or Ir, nor of an exchange between centres, a silylation, an addition to an oxo or a transfer of O.", "In 47 random cases with a rate, most of them small, a separate search from other random starts gave one over ten times higher in 1 (2%), by 300,000 times, and over ten times lower in 2.", "DFT refines only the potential's lowest saddle for a stage, unless that fails. "], "molecules": {"Pt(CH3)(OH)(CO)2": {"spin": "singlet", "reacting_bonds": ["Pt–C 2.06 Å, order 0.90"], "charges_e": ["Pt +0.32"], "dipole_D": 2.02, "symmetry_number": 1}, "H2O": {"spin": "singlet", "reacting_bonds": ["H–O 0.96 Å, order 1.00"], "dipole_D": 2.05, "symmetry_number": 2}, "Pt(OH)2(CO)2": {"spin": "singlet", "reacting_bonds": ["Pt–O 1.94 Å, order 0.87"], "charges_e": ["Pt +0.40"], "dipole_D": 4.18, "symmetry_number": 1}, "CH4": {"spin": "singlet", "reacting_bonds": ["H–C 1.10 Å, order 1.00"], "dipole_D": 0.0, "symmetry_number": 12}}, "reaction_enthalpy_at_298_K_kJ_mol": {"ωB97M-V": 8.2, "PW6B95-D3(BJ)": 0.8, "PBE0-D3(BJ)": 4.6, "r²SCAN-D4": -12.4, "CCSD(T)": 9.3, "range": "21.7 kJ/mol, of values near zero", "signs": "differ"}, "of_which_zero_point_kJ_mol": 2.9, "reaction_entropy_at_298_K_J_mol_K": -12.1, "ωB97M-V_reaction_free_energy_at_1_bar_kJ_mol": {"100 °C": 12.5, "200 °C": 13.6, "300 °C": 14.7, "400 °C": 15.8}, "paths": [{"whole_spin": "singlet", "tries": 344, "path": "The lowest found. A lower one may exist.", "stages": [{"saddle_between": "the reactants' complex and the products' complex, by descents in DFT", "imaginary_mode_cm-1": "1589i", "enthalpy_over_the_free_reactants_at_298_K_kJ_mol": {"ωB97M-V": 211.1, "PW6B95-D3(BJ)": 206.9, "PBE0-D3(BJ)": 195.3, "r²SCAN-D4": 174.7, "CCSD(T)": 212.5, "range": "37.8 kJ/mol, 19% of their mean size", "signs": "agree"}, "of_which_zero_point_kJ_mol": -5.5, "entropy_at_298_K_J_mol_K": -148.0, "parting": ["Pt–C 2.44 Å, order 0.39", "H–O 1.26 Å, order 0.44"], "forming": ["Pt–O 2.23 Å, order 0.36", "H–C 1.38 Å, order 0.47"], "charge_on_the_first_reactants_atoms_e": 0.16, "structure_Å": "Pt 0.00 0.00 0.00; C 2.00 -1.35 0.37; H 2.35 -0.71 -0.46; H 2.08 -2.39 0.05; H 2.70 -1.15 1.20; C -0.60 1.33 -1.16; O -0.93 2.15 -1.87; C -0.81 -1.44 -0.94; O -1.29 -2.32 -1.46; O 0.88 1.32 1.16; H 0.44 2.18 1.15; O -0.18 -1.25 1.83; H 0.92 -1.35 1.23; H -0.05 -0.61 2.55"}], "lowest_complexes_found": [{"what": "the reactants' complex", "enthalpy_over_the_free_reactants_at_298_K_kJ_mol": {"ωB97M-V": -33.8, "PW6B95-D3(BJ)": -29.7, "PBE0-D3(BJ)": -31.9, "r²SCAN-D4": -31.2, "range": "4.1 kJ/mol, 13% of their mean size", "signs": "agree"}, "entropy_at_298_K_J_mol_K": -126.6, "parting": ["Pt–C 2.06 Å, order 0.90", "H–O 0.98 Å, order 0.96"], "forming": ["Pt–O 3.48 Å, order 0.00", "H–C 4.16 Å, order 0.00"], "charge_on_the_first_reactants_atoms_e": 0.09}]}], "rates": {"°C": [100, 200, 300, 400], "log10_rate_constant_cm3_per_molecule_and_s": {"ωB97M-V": [-42.6, -36.7, -32.7, -29.8], "PW6B95-D3(BJ)": [-42.1, -36.3, -32.3, -29.5], "PBE0-D3(BJ)": [-40.4, -35.0, -31.3, -28.6], "r²SCAN-D4": [-37.6, -32.7, -29.4, -27.0], "CCSD(T)": [-42.8, -36.9, -32.8, -29.9], "range": [5.2, 4.2, 3.4, 2.9]}, "ωB97M-V_log10_chance_per_collision": [-33.4, -27.5, -23.5, -20.6], "ωB97M-V_limited_at_300_°C_by": "a saddle", "ωB97M-V_tunnelling_factor_at_the_highest_saddle": [11.0, 3.4, 2.2, 1.7]}, "run_times": ["search over shapes, conformers and spins, with the learned potential OrbMol-v2, 4 runs (3 to 11 atoms): 9 to 53 s each on 4 vCPUs (AMD EPYC, Intel Xeon).", "ωB97X-D3(BJ) relaxations and vibrations, and single points in four functionals, in PySCF, 2 runs (9 to 11 atoms): 564 to 626 s each on 8 vCPUs (AMD EPYC, Intel Xeon).", "ωB97X-D3(BJ) relaxations and vibrations, and single points in four functionals, in PySCF, 2 runs (3 to 5 atoms): 15 to 18 s each on 4 vCPUs (AMD EPYC).", "search for a reaction's path, with the learned potential OrbMol-v2, 3 runs (14 atoms): 547 to 1,414 s each on 16 vCPUs (AMD EPYC).", "ωB97X-D3(BJ) saddle search and vibrations, and single points in four functionals, in PySCF (14 atoms): 1,957 s on 8 vCPUs (AMD EPYC).", "ωB97X-D3(BJ) relaxation of a complex, its vibrations, and single points in four functionals, in PySCF (14 atoms): 1,497 s on 8 vCPUs (AMD EPYC).", "CCSD(T) in a triple-zeta basis, and MP2 in that and a quadruple-zeta one, in PySCF (14 atoms): 4,178 s on 32 vCPUs (Intel Xeon).", "CCSD(T) in a triple-zeta basis, and MP2 in that and a quadruple-zeta one, in PySCF, 2 runs (9 to 11 atoms): 924 to 1,560 s each on 16 vCPUs (Intel Xeon).", "CCSD(T) in a triple-zeta basis, and MP2 in that and a quadruple-zeta one, in PySCF, 2 runs (3 to 5 atoms): 5 to 7 s each on 4 vCPUs (AMD EPYC)."]}